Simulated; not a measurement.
{"title": "Diffusion of F through Ta, as an interstitial", "series": ["F in elemental metals, between the sites", "Light impurities in Ta, between the sites"], "method": "Plane-wave PAW DFT in VASP 6.6.1, in a neutral periodic cell of the ideal crystal, of fixed size, with no spin–orbit coupling. The supercells have no spin, though PBEsol tested the guest's main structures for a moment. The learned potentials PET-OMat-S 1.0 and PET-MAD-S 1.6 proposed structures and shaped the optimiser's steps, and give none of the values. r²SCAN relaxed them with quicker settings: a coarse 2×2×2 k-mesh, a smearing of 0.2 eV, a cutoff of 400 eV, and softer PAW datasets, some with fewer semicore shells. Those also gave the guest's force constants, by central differences with the host held still. Its final energies are single points at 500 eV, with the recommended or harder datasets, on a 4×4×4 mesh in the coarse mesh's density (Harris's energy), extrapolated from a smearing of 0.1 eV to none. For those each structure was given any symmetry that it had within 0.1 Å, and stretched to those datasets' lattice, which was relaxed at 800 eV. r²SCAN+rVV10, PBEsol and RPBE gave single points at those structures on the coarse mesh, stretched to each one's own lattice (for r²SCAN+rVV10 only to first order, by the pressure), and take r²SCAN's correction for the mesh and its force constants. Each relaxed its own gases and elements.", "search": "Between them the potentials found 2 forms and tried 36 paths. r²SCAN's runs on those that could matter numbered 4 for single points, 2 for relaxations and 1 for searches for saddles. Each new saddle that converged was followed down to its ends. Twenty random cases were searched again, harder and from another seed but with the same potentials. They gave no path that was over 0.02 eV (1%) lower. The guest may push out a host atom that stays near, but the crystal has no other defect. In a real film, grain boundaries are often much faster than the lattice.", "definitions": "A migration barrier is the highest saddle of the lowest path found on which the guest can travel without end in those directions, over its lowest form. Directions are on the conventional cell's three axes. The diffusivity is a lone interstitial's, from harmonic transition-state theory for each hop found, summed over the crystal's network of them. It counts only the guest's own vibrations, and leaves out the host's, tunnelling, recrossing, expansion, melting and changes of phase. The theory fails where a barrier is under a few kT, and an error of 0.1 eV is 0.75 decades at 400 °C. The activation energy and D₀ are those of the tangent to ln D against 1/kT. The permeability is the interstitials' steady flux times a film's thickness, with 1 bar of each named gas on one side and no guest on the other. It assumes a dilute solution, surfaces in equilibrium with the gases, and that no compound of the guest forms, so under a reactive gas it's only a coefficient, to be scaled down to the guest's real activity. A relaxation volume is the defect's swelling of the crystal at a fixed shape: the rise in the cell's pressure times its volume, over the bulk modulus for an even scaling of the perfect crystal. A free crystal's can differ much where the crystal is anisotropic or its atoms shift under pressure, and a small one even in sign. The strain energy is roughly what the even swelling would release, and hasn't been taken off.", "known_errors": "We found no sound measurement for this sort of guest and host, so these values are unchecked. In tests, a still finer mesh moved barriers by up to 0.04 eV (3%) in eight cases, harder datasets at 600 eV by up to 0.01 eV (1%) in six, and a self-consistent density by as much in five. The fine mesh's own correction can be 0.2 eV (about 10%), so the path that the coarse one chose may not be quite the lowest. The cell's size wasn't tested. Relaxation volumes come from the coarse mesh, and were up to 12% off for five interstitials, and probably about 20% for copper's vacancy, though one doubtful test gave 50%. A hop that seemed to lie well under the highest had only one single point, which can miss its top.", "host": {"name": "Ta", "structure": "body-centred cubic", "space_group": "Im-3m (229)", "r²SCAN lattice constants, Å": [3.308, 3.308, 3.308], "r²SCAN bulk modulus, under a uniform stretch with no relaxation, GPa": 202, "supercell": "108 sites, about 14 Å or more from their images"}, "traps": "In r²SCAN, a vacancy binds this guest by 1.87 eV. Such traps lower the effective diffusivity, but not the steady permeation by interstitials.", "values": {"migration barrier in all three dimensions, eV": {"static": {"r²SCAN": 0.5, "r²SCAN+rVV10": 0.51, "PBEsol": 0.43, "RPBE": 0.39}, "with zero-point energies": {"r²SCAN": 0.49, "r²SCAN+rVV10": 0.51, "PBEsol": 0.42, "RPBE": 0.39}}, "agreement": "r²SCAN, r²SCAN+rVV10, PBEsol and RPBE put the lowest static barrier from 0.39 to 0.51 eV, a spread of 24% of r²SCAN's value.", "diffusivity": {"log₁₀ D, with D in m²/s": {"100 °C": {"r²SCAN": -13.9, "r²SCAN+rVV10": -14.2, "PBEsol": -13.0, "RPBE": -12.6}, "400 °C": {"r²SCAN": -11.0, "r²SCAN+rVV10": -11.1, "PBEsol": -10.4, "RPBE": -10.2}, "800 °C": {"r²SCAN": -9.6, "r²SCAN+rVV10": -9.7, "PBEsol": -9.3, "RPBE": -9.1}}, "activation energy at 400 °C, eV": {"r²SCAN": 0.5, "r²SCAN+rVV10": 0.51, "PBEsol": 0.43, "RPBE": 0.39}, "log₁₀ D₀ at 400 °C, with D₀ in m²/s": {"r²SCAN": -7.3, "r²SCAN+rVV10": -7.3, "PBEsol": -7.3, "RPBE": -7.3}}, "log₁₀ of the permeability, in atoms m⁻¹ s⁻¹": {"under F₂": {"100 °C": {"r²SCAN": 36.0, "r²SCAN+rVV10": 36.9, "PBEsol": 29.0, "RPBE": 25.7}, "400 °C": {"r²SCAN": 28.0, "r²SCAN+rVV10": 28.5, "PBEsol": 24.1, "RPBE": 22.3}, "800 °C": {"r²SCAN": 24.3, "r²SCAN+rVV10": 24.6, "PBEsol": 21.9, "RPBE": 20.7}}, "under HF and H₂": {"100 °C": {"r²SCAN": -1.4, "r²SCAN+rVV10": -0.5, "PBEsol": -8.2, "RPBE": -10.0}, "400 °C": {"r²SCAN": 7.1, "r²SCAN+rVV10": 7.6, "PBEsol": 3.3, "RPBE": 2.3}, "800 °C": {"r²SCAN": 11.1, "r²SCAN+rVV10": 11.4, "PBEsol": 8.8, "RPBE": 8.1}}}}, "the lowest form, in r²SCAN": {"form": "The guest lies 1.65 Å from the nearest site, which is one of Ta.", "guest's nearest atoms' distances, Å": {"Ta": [2.07, 2.07, 2.4, 2.4, 2.4, 2.4]}, "guest's Bader charge, e": -0.87, "guest's Bader volume, Å³": 8.2, "quanta of the guest's vibrations, meV": [23, 23, 70], "relaxation volume, Å³": 9.5, "strain energy of the fixed cell, eV": 0.03, "atoms around the guest (x y z from it, Å)": "Ta -2.07 0.00 0.00; Ta 2.07 0.00 0.00; Ta 0.00 -1.70 -1.70; Ta 0.00 1.70 -1.70; Ta 0.00 -1.70 1.70; Ta 0.00 1.70 1.70; Ta 1.67 0.00 -3.30; Ta 1.67 -3.30 0.00"}, "the highest saddle for travel in all three dimensions, in r²SCAN": {"on a hop in which": "the guest moves 1.65 Å", "form": "The guest lies 1.85 Å from the nearest site, which is one of Ta.", "guest's nearest atoms' distances, Å": {"Ta": [2.11, 2.11, 2.11, 2.11]}, "guest's Bader charge, e": -0.87, "guest's Bader volume, Å³": 8.2, "quanta of the guest's vibrations across the path, meV": [53, 53], "relaxation volume, Å³": 11.3, "strain energy of the fixed cell, eV": 0.04, "atoms around the guest (x y z from it, Å)": "Ta 0.00 -1.90 -0.92; Ta -1.90 0.00 0.92; Ta 0.00 1.90 -0.92; Ta 1.90 0.00 0.92; Ta 1.71 0.00 -2.55; Ta 0.00 -1.71 2.55; Ta 0.00 1.71 2.55; Ta -1.71 0.00 -2.55"}, "path": {"about": "These hops can be repeated without end, with any steps between forms that differ by under 0.35 Å, which are taken to have no barrier and aren't listed. Energies here are r²SCAN's with the quicker settings, which can be 0.1 eV or more off, over form A, which is the lowest. A form with no energy wasn't fully relaxed in DFT, and its shape may be a learned potential's.", "forms": {"A": {"energy, eV": 0.0, "form": "The guest lies 1.65 Å from the nearest site, which is one of Ta.", "guest's nearest atoms' distances, Å": {"Ta": [2.07, 2.07, 2.4, 2.4, 2.4, 2.4]}}}, "hops": [{"from": "A", "to": "A", "in which": "the guest moves 1.65 Å", "top, eV": 0.5}]}, "run_times": ["a perfect crystal, relaxed in r²SCAN in VASP, 3 runs (1 atoms): 37 to 83 s each on 32 vCPUs (AMD EPYC, Intel Xeon).", "a perfect crystal, relaxed in PBEsol in VASP, 2 runs (1 atoms): 37 to 65 s each on 32 vCPUs (AMD EPYC, Intel Xeon).", "a perfect crystal, relaxed in RPBE in VASP, 2 runs (1 atoms): 53 to 56 s each on 32 vCPUs (AMD EPYC).", "a perfect crystal, relaxed in r²SCAN+rVV10 in VASP, 2 runs (1 atoms): 51 to 73 s each on 32 vCPUs (AMD EPYC).", "a reference gas, relaxed in r²SCAN in VASP, with its vibrations, 3 runs (2 atoms): 197 to 355 s each on 16 vCPUs (AMD EPYC, Intel Xeon).", "a reference gas, relaxed in PBEsol in VASP, with its vibrations, 3 runs (2 atoms): 142 to 195 s each on 16 vCPUs (AMD EPYC, Intel Xeon).", "a reference gas, relaxed in RPBE in VASP, with its vibrations, 3 runs (2 atoms): 90 to 153 s each on 16 vCPUs (AMD EPYC).", "a reference gas, relaxed in r²SCAN+rVV10 in VASP, with its vibrations, 3 runs (2 atoms): 550 to 829 s each on 16 vCPUs (AMD EPYC).", "single points in r²SCAN and r²SCAN+rVV10 in VASP, with Bader charges by critic2, and r²SCAN's levels on the fine mesh, 3 runs (108 to 109 atoms): 4,325 to 5,814 s each on 32 vCPUs (AMD EPYC, Intel Xeon).", "a PBEsol single point in VASP, on the coarse mesh, 3 runs (108 to 109 atoms): 1,170 to 1,431 s each on 16 vCPUs (AMD EPYC).", "a RPBE single point in VASP, on the coarse mesh, 3 runs (108 to 109 atoms): 1,387 to 2,620 s each on 16 vCPUs (AMD EPYC, Intel Xeon).", "a search for forms and paths with the learned potential PET-OMat-S 1.0, which only proposes structures (109 atoms): 221 s on 8 vCPUs (AMD EPYC).", "a search for forms and paths with the learned potential PET-MAD-S 1.6, which only proposes structures (109 atoms): 619 s on 8 vCPUs (AMD EPYC).", "the choice of the next runs, with any further paths from the learned potential PET-OMat-S 1.0, 3 runs: 2 to 3 s each on 4 vCPUs (AMD EPYC, Intel Xeon).", "a r²SCAN single point in VASP, to screen a proposed structure, 4 runs (109 atoms): 1,441 to 2,374 s each on 16 vCPUs (AMD EPYC, Intel Xeon).", "a r²SCAN relaxation in VASP, with the guest's force constants, 2 runs (109 atoms): 4,579 to 4,827 s each on 32 vCPUs (AMD EPYC, Intel Xeon).", "a r²SCAN search for a saddle in VASP, with the guest's force constants and a descent to its ends (109 atoms): 9,378 s on 32 vCPUs (Intel Xeon).", "PBEsol single points in VASP, with and without spin, 2 runs (109 atoms): 2,472 to 5,917 s each on 16 vCPUs (Intel Xeon)."]}